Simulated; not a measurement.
{"reaction": "SiH2Cl2 + N2H4 → SiH2ClNHNH2 + HCl", "what": "Protolysis in the gas: the NH2NH of N2H4 takes the place of Cl on Si, and that leaves with its H.", "about": "One reaction of two uncharged molecules in the gas. The first is a precursor for atomic layer or chemical vapour deposition, a fragment of one or the product of its earlier exchanges, and the other a co-reactant, etchant, by-product or radical that it may meet. Such reactions run where doses overlap, and are only analogues of those on a surface. The reaction was listed by rule, so the same pair may react faster in another way, and its molecules may never have been made. Each is taken as a monomer, though some, such as BH3 and many of Al's, dimerise. Formulas show which atoms are joined, and no multiple bonds.", "method": {"program": "PySCF 2.15.1, in Gaussian basis sets with density fitting. Elements beyond Kr have scalar-relativistic core potentials, and lighter ones no relativity.", "search": "The learned potential OrbMol-v2 searched each molecule's shapes, conformers and spins. It sought the path from random guesses with the bonds half made, and by drawing the free molecules together, and followed each saddle down on both sides. Isomers of one complex are taken to interconvert freely.", "structures": "The lowest few forms of each molecule and the lowest path's saddles were relaxed in ωB97X-D3(BJ), in def2-TZVP with def2-SVP on C and H. So were that path's intermediates, and the reactants' complex and the deepest one where the potential binds them by over 34 kJ/mol, in one whole spin. That functional also gave the harmonic vibrations (by finite differences), the dipoles, the Mayer bond orders and the Hirshfeld charges, whose free atoms are spherical, spin-restricted Hartree–Fock ones.", "energies": "Single points on those structures in def2-TZVPD, with no counterpoise correction. ωB97M-V is the main method, and each molecule has the spin that is lowest in it. Open shells are unrestricted, and so is a singlet saddle, pair's complex or molecule with a partly filled d shell, where ωB97X-D3(BJ) finds that lower. Those states were tested for stability only in that functional, from which the others start. The d⁰ molecules of Cr, Ru and Os were tested too, unless a doubt says otherwise, but are taken as open shells only where all four functionals prefer that by 8 kJ/mol or more, since exact exchange favours it. Other singlet molecules are restricted and untested. r²SCAN has no exact exchange, and usually puts barriers too low. Spin–orbit coupling is left out, but for the levels of free O, OH and halogen atoms, which are from separate first-order PBE0 runs in our DFT code.", "CCSD(T)": "On restricted Hartree–Fock orbitals with a frozen core, in def2-TZVPP, plus MP2's change on going to def2-QZVPP. It isn't extrapolated to a complete basis. Transition metals' outer s and p shells, and the d shells of Ga to Br and In to I, are correlated in these valence bases with no counterpoise correction, which overbinds their saddles and complexes (by up to 26 kJ/mol, or 39%, in a few tests in MP2).", "thermal_terms": "Ideal gases at 1 bar, of rigid rotors with unscaled harmonic vibrations, each in one conformer. The entropy of modes under about 100 cm⁻¹ is damped by Grimme's formula. All the methods share these terms.", "rates": "Transition-state theory from the free reactants over each saddle, with Eckart's tunnelling. That is in series with their meeting, as hard spheres 5 Å across, and with the products' parting, by detailed balance with such a meeting (or for a single product, with its falling apart at kT/h). They're forward rates, in the limit of high pressure, with any complex in a steady state. An error of 10 kJ/mol changes one eightfold at 300 °C. The shared entropies' error can be tenfold too, and isn't in the spread."}, "known_errors": ["Against measurements on small molecules, ωB97M-V missed three of our five marks. Its reaction enthalpies are off by 7 kJ/mol on average (8%) in 27 cases with no transition metal, which passed, and by 20 (24%) in 14 with one, which missed. Its 16 rates of abstraction are off threefold on average, which passed. Its 12 other rates are off twentyfold, and their changes between like cases by 106%, which missed. The worst are its only two of transition metals: Ti(NMe2)4 with NH3 is ten million times too slow, for no known reason, and Fe(CO)4 with H2, which changes spin, 20,000 times too fast. Its 20 activation energies are off by 7 kJ/mol (42%), which missed. In that order CCSD(T), which lacks that Ti case, is off by 6%, 16%, elevenfold, eightfold and 21%. Four more cases have no calculated rate. Nearly all the rates are of silanes and germanes, and none is of Mo, W, Ru, Rh or Ir, nor of an exchange between centres, a silylation, an addition to an oxo or a transfer of O.", "In 47 random cases with a rate, most of them small, a separate search from other random starts gave one over ten times higher in 1 (2%), by 300,000 times, and over ten times lower in 2.", "DFT refines only the potential's lowest saddle for a stage, unless that fails. "], "molecules": {"SiH2Cl2": {"spin": "singlet", "reacting_bonds": ["Si–Cl 2.04 Å, order 1.18"], "charges_e": ["Si +0.35"], "dipole_D": 1.23, "symmetry_number": 2}, "N2H4": {"spin": "singlet", "reacting_bonds": ["H–N 1.02 Å, order 0.99"], "dipole_D": 2.04, "symmetry_number": 2}, "SiH2ClNHNH2": {"spin": "singlet", "reacting_bonds": ["Si–N 1.70 Å, order 1.20; summed over that group's 2 donor atoms, 1.28"], "charges_e": ["Si +0.37"], "dipole_D": 1.11, "symmetry_number": 1}, "HCl": {"spin": "singlet", "reacting_bonds": ["H–Cl 1.28 Å, order 0.99"], "dipole_D": 1.26, "symmetry_number": 1}}, "reaction_enthalpy_at_298_K_kJ_mol": {"ωB97M-V": 25.6, "PW6B95-D3(BJ)": 28.1, "PBE0-D3(BJ)": 27.9, "r²SCAN-D4": 26.8, "CCSD(T)": 25.3, "range": "2.8 kJ/mol, 10% of their mean size", "signs": "agree"}, "of_which_zero_point_kJ_mol": -11.4, "reaction_entropy_at_298_K_J_mol_K": -7.7, "ωB97M-V_reaction_free_energy_at_1_bar_kJ_mol": {"100 °C": 28.6, "200 °C": 29.3, "300 °C": 29.9, "400 °C": 30.3}, "paths": [{"whole_spin": "singlet", "tries": 240, "path": "The lowest found. A lower one may exist.", "stages": [{"saddle_between": "the reactants' complex and the products' complex, by descents in DFT", "imaginary_mode_cm-1": "220i", "enthalpy_over_the_free_reactants_at_298_K_kJ_mol": {"ωB97M-V": 25.4, "PW6B95-D3(BJ)": 29.0, "PBE0-D3(BJ)": 15.2, "r²SCAN-D4": 11.2, "CCSD(T)": 28.6, "range": "17.8 kJ/mol, 81% of their mean size", "signs": "agree"}, "of_which_zero_point_kJ_mol": -4.4, "entropy_at_298_K_J_mol_K": -158.5, "parting": ["Si–Cl 3.13 Å, order 0.17", "H–N 1.20 Å, order 0.54"], "forming": ["Si–N 1.81 Å, order 0.91; summed over that group's 2 donor atoms, 0.98", "H–Cl 1.63 Å, order 0.50"], "charge_on_the_first_reactants_atoms_e": -0.24, "structure_Å": "Cl 0.00 0.00 0.00; Si 2.04 -0.22 -0.12; H 2.44 -1.38 0.69; H 2.40 -0.19 -1.54; Cl 5.13 0.28 -0.21; N 2.70 1.27 0.66; H 2.47 1.39 1.64; H 3.85 0.98 0.50; N 2.47 2.50 -0.04; H 1.58 2.46 -0.52; H 3.21 2.58 -0.73"}], "lowest_complexes_found": [{"what": "the reactants' complex", "enthalpy_over_the_free_reactants_at_298_K_kJ_mol": {"ωB97M-V": -26.1, "PW6B95-D3(BJ)": -24.5, "PBE0-D3(BJ)": -28.9, "r²SCAN-D4": -27.7, "range": "4.4 kJ/mol, 16% of their mean size", "signs": "agree"}, "entropy_at_298_K_J_mol_K": -147.4, "parting": ["Si–Cl 2.08 Å, order 1.05", "H–N 1.02 Å, order 0.99"], "forming": ["Si–N 2.28 Å, order 0.37", "H–Cl 2.63 Å, order 0.04"], "charge_on_the_first_reactants_atoms_e": -0.21}]}], "rates": {"°C": [100, 200, 300, 400], "log10_rate_constant_cm3_per_molecule_and_s": {"ωB97M-V": [-18.3, -17.4, -16.8, -16.3], "PW6B95-D3(BJ)": [-18.8, -17.8, -17.1, -16.6], "PBE0-D3(BJ)": [-16.9, -16.3, -15.9, -15.6], "r²SCAN-D4": [-16.3, -15.8, -15.5, -15.2], "CCSD(T)": [-18.7, -17.8, -17.1, -16.6], "range": [2.5, 2.0, 1.6, 1.4]}, "ωB97M-V_log10_chance_per_collision": [-8.9, -8.1, -7.5, -7.1], "ωB97M-V_limited_at_300_°C_by": "a saddle", "ωB97M-V_tunnelling_factor_at_the_highest_saddle": [1.0, 1.0, 1.0, 1.0]}, "run_times": ["search over shapes, conformers and spins, with the learned potential OrbMol-v2, 4 runs (2 to 9 atoms): 10 to 22 s each on 4 vCPUs (AMD EPYC, Intel Xeon).", "ωB97X-D3(BJ) relaxations and vibrations, and single points in four functionals, in PySCF, 3 runs (2 to 6 atoms): 8 to 66 s each on 4 vCPUs (AMD EPYC).", "ωB97X-D3(BJ) relaxations and vibrations, and single points in four functionals, in PySCF (9 atoms): 125 s on 8 vCPUs (AMD EPYC).", "search for a reaction's path, with the learned potential OrbMol-v2, 2 runs (11 atoms): 160 to 476 s each on 16 vCPUs (AMD EPYC, Intel Xeon).", "ωB97X-D3(BJ) saddle search and vibrations, and single points in four functionals, in PySCF (11 atoms): 586 s on 8 vCPUs (AMD EPYC).", "ωB97X-D3(BJ) relaxation of a complex, its vibrations, and single points in four functionals, in PySCF (11 atoms): 332 s on 8 vCPUs (AMD EPYC).", "CCSD(T) in a triple-zeta basis, and MP2 in that and a quadruple-zeta one, in PySCF, 2 runs (9 to 11 atoms): 179 to 425 s each on 8 vCPUs (AMD EPYC).", "CCSD(T) in a triple-zeta basis, and MP2 in that and a quadruple-zeta one, in PySCF, 3 runs (2 to 6 atoms): 4 to 63 s each on 4 vCPUs (AMD EPYC)."]}